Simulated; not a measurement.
{"material": "P6₃mc CdBr₂(0001) [4H polytype] on P6₃mc CdS(10-10)", "family": "junctions of semiconductors and insulators", "design": {"substrate": "CdS", "film": "CdBr2", "fit": 1}, "method": "One abrupt interface between two stoichiometric slabs in vacuum, at 0 K, with the film strained to the substrate. Indices are on the axes of each space group's standard setting. Each crystal was relaxed beforehand in r²SCAN+rVV10 in VASP. The learned potential PET-MAD ranked its faces and endings, and with D3 chose the arrangement, and but for magnetic metals and some other magnets set the film's thinning and inner displacements and each slab's far face, which DFT holds as they are. r²SCAN+rVV10 in our DFT code (PAW, 480 eV, dipole correction) relaxed up to 6 Å on each side of the interface, and the same atoms of each slab alone, for up to three pairs of endings. The values are those of the pair with the highest work of separation less the cost of its two cuts, which is the potential's less what the bare slabs gain in DFT. Band edges are those of the unstrained bulk crystals in HSE06, plus any spin–orbit shift from r²SCAN in VASP, lined up by the atoms' potentials in each slab's middle, and followed to the interface along any field there.", "check_against_measurements": {"summary": "The valence offsets were compared with published measurements on 103 pairs, whatever face was measured, and the conduction offsets on 40, many of them derived from measured gaps. They were 0.91 and 0.93 eV off (root mean square). Half of the valence offsets were within 0.38 eV, but 19 missed by over 1 eV, and the worst by 3.9 eV. Sorted afterwards, those with a face that is said to be made neutral by a partly filled plane, or with a warning of a field, did no better than predicting no change, and those with a gap of over 6 eV were about 1.2 eV off. The work and the dipole are unchecked. About a fifth of the library was added after this comparison: most of its magnets, ordered alloys and semimetals, every crystal of over 24 atoms, and those with Pr, Nd or a noble gas.", "properties": {"valence offset": {"bar": "missed, with a mean error in a change of 0.92 eV, against a bar of 0.35 and 1.76 for predicting no change", "least_change_taken_as_resolved": "0.95 eV"}, "conduction offset": {"bar": "missed, with a mean error in a change of 0.70 eV, against a bar of 0.35 and 1.42 for predicting no change", "least_change_taken_as_resolved": "0.95 eV"}}}, "warnings": ["Nothing tests how far the two crystals would react in time, or whether this interface could be grown. Other faces, endings or oxygen contents can give very different values."], "substrate": {"formula": "CdS", "space_group": "P6_3mc", "lattice_lengths_A": [4.149, 4.149, 6.761], "face": "(10-10)", "cells_in_the_ending": 1, "outer_planes_before_relaxing": "CdS, CdS at 1.2 Å", "on_the_relaxed_bare_face": "each element's outermost atom lies at a depth of 0.0 Å for S and 0.7 Å for Cd", "hse06_gap_eV": 2.19, "r2scan_rvv10_gap_without_spin_orbit_coupling_eV": 1.59, "spin_orbit_coupling_included": true, "bare_ionisation_energy_eV": 6.74, "bare_electron_affinity_eV": 4.54}, "film": {"formula": "CdBr2", "space_group": "P6_3mc", "lattice_lengths_A": [3.99, 3.99, 12.612], "face": "(0001)", "cells_in_the_ending": 1, "outer_planes_before_relaxing": "Br, Cd at 1.6 Å", "on_the_relaxed_bare_face": "each element's outermost atom lies at a depth of 0.0 Å for Br and 1.5 Å for Cd", "note": "The lattice lengths are the unstrained crystal's, and the bare levels the strained film's.", "hse06_gap_eV": 3.89, "r2scan_rvv10_gap_without_spin_orbit_coupling_eV": 3.42, "spin_orbit_coupling_included": true, "bare_ionisation_energy_eV": 7.82, "bare_electron_affinity_eV": 3.94}, "fit": "2 cells of CdBr₂(0001) on 1 of CdS(10-10), with [11-20] along [1-210], in 28.1 Å² and 48 atoms; the film is strained by +4.0% and −2.2% in the plane and −0.4% along its normal", "values": {"valence_offset_eV": -1.67, "conduction_offset_eV": 0.02, "work_of_separation_J_per_m2": 0.25, "shortest_distance_across_A": 3.27, "interface_dipole_eV": -0.58, "alignment": "between types I and II, as the two conduction edges are nearly level"}, "standard_errors": {}, "definitions": {"valence_offset_eV": "The film's valence edge less the substrate's.", "conduction_offset_eV": "The film's conduction edge less the substrate's.", "work_of_separation_J_per_m2": "The energy to part the interface into two relaxed slabs, with the film still strained.", "shortest_distance_across_A": "The shortest distance between an atom of the substrate and one of the film.", "interface_dipole_eV": "How far joining raises the film's levels against the substrate's, from where a common vacuum level puts them."}, "search": ["the learned potential PET-MAD, with D3's dispersion, relaxed 32 placings, and has a work of separation of 0.27 J/m² for this one", "CdS ends, before relaxing and in one cell of its face, in CdS, CdS at 1.2 Å", "CdBr₂ ends, before relaxing and in one cell of its face, in Br, Cd at 1.6 Å", "this CdBr₂ is the 4H polytype, with four planes of anions to a repeat"], "other_endings": [], "bonding": "shortest distance across 3.27 Å (Br–Cd, the film's atom first); contacts within 1.17 times their covalent radii and 0.7 Å of both atoms' shortest: none", "structure": {"cell_A": [[4.149, 0.0, 0.0], [0.0, 6.761, 0.0], [0.0, 0.0, 57.6]], "symbols": "Cd S Cd S Cd S Cd S Cd S Cd S Cd S Cd S Cd S Cd S Cd S Cd S Br Cd Br Br Cd Br Br Cd Br Br Cd Br Br Cd Br Br Cd Br Br Cd Br Br Cd Br", "substrate_atoms": 24, "positions_from_the_learned_potential_A": [[2.08, 6.3, 7.57], [2.07, 4.02, 6.82], [0.0, 3.36, 8.06], [0.0, 0.77, 8.21], [0.0, 6.71, 10.63], [0.0, 4.18, 10.53], [2.07, 3.38, 11.75], [2.07, 0.84, 11.75], [2.07, 0.0, 14.15], [2.07, 4.22, 14.15], [0.0, 3.38, 15.35], [0.0, 0.84, 15.35], [4.15, 0.0, 17.74], [4.15, 4.22, 17.74], [2.07, 3.38, 18.94], [2.07, 0.84, 18.94], [2.07, 0.0, 21.34], [2.07, 4.22, 21.34], [0.0, 3.37, 22.52], [4.15, 0.83, 22.51], [4.14, 0.01, 24.95], [4.14, 4.17, 24.94], [2.07, 3.01, 25.71], [2.07, 0.64, 26.16], [2.06, 1.2, 50.78], [4.13, 2.32, 49.23], [2.06, 3.44, 47.69], [4.13, 2.4, 44.56], [2.06, 1.27, 43.0], [2.06, 3.53, 41.44], [2.06, 1.25, 38.28], [4.13, 2.38, 36.72], [2.06, 3.5, 35.17], [4.14, 2.48, 32.0], [2.07, 1.34, 30.47], [2.07, 3.64, 28.9], [4.13, 4.58, 50.78], [2.05, 5.7, 49.23], [4.13, 0.06, 47.69], [2.06, 5.78, 44.56], [4.14, 4.65, 43.0], [4.13, 0.15, 41.44], [4.13, 4.63, 38.28], [2.06, 5.76, 36.72], [4.13, 0.12, 35.17], [2.07, 5.84, 32.06], [4.14, 4.76, 30.54], [4.14, 0.22, 29.0]], "relaxed_positions_A": [[2.08, 6.3, 7.57], [2.07, 4.02, 6.82], [0.0, 3.36, 8.06], [0.0, 0.77, 8.21], [0.0, 6.71, 10.63], [0.0, 4.18, 10.53], [2.07, 3.38, 11.75], [2.07, 0.84, 11.75], [2.07, 0.0, 14.15], [2.07, 4.22, 14.15], [0.0, 3.38, 15.35], [0.0, 0.84, 15.35], [4.15, 0.0, 17.74], [4.15, 4.22, 17.74], [2.07, 3.38, 18.94], [2.07, 0.84, 18.94], [2.07, 0.0, 21.34], [2.07, 4.22, 21.34], [-0.0, 3.37, 22.5], [4.15, 0.83, 22.52], [4.14, 0.01, 24.95], [4.14, 4.18, 24.93], [2.07, 3.01, 25.69], [2.07, 0.64, 26.18], [2.06, 1.19, 50.78], [4.13, 2.32, 49.24], [2.06, 3.44, 47.69], [4.14, 2.4, 44.56], [2.06, 1.27, 43.0], [2.06, 3.53, 41.45], [2.06, 1.25, 38.28], [4.14, 2.38, 36.72], [2.06, 3.5, 35.17], [4.14, 2.48, 32.0], [2.07, 1.34, 30.45], [2.07, 3.64, 28.89], [4.13, 4.57, 50.78], [2.06, 5.7, 49.24], [4.13, 0.06, 47.69], [2.06, 5.78, 44.56], [4.14, 4.65, 43.0], [4.14, 0.15, 41.45], [4.14, 4.63, 38.28], [2.06, 5.76, 36.72], [4.14, 0.12, 35.17], [2.07, 5.84, 32.07], [4.14, 4.75, 30.53], [4.15, 0.22, 29.0]], "largest_force_eV_per_A": 0.015}, "run_times": ["structure search with the learned potential PET-MAD and D3 (48 atoms): 77 s on 16 vCPUs (AMD EPYC).", "r²SCAN+rVV10 potentials and edges of a bulk crystal in our DFT code, 2 runs (4 to 6 atoms): 5 s each on 16 vCPUs (AMD EPYC, Intel Xeon).", "HSE06 band edges of a bulk crystal in our DFT code, 2 runs (4 to 6 atoms): 9 to 23 s each on 16 vCPUs (AMD EPYC, Intel Xeon).", "r²SCAN+rVV10 relaxation of a slab in our DFT code, 3 runs (24 to 48 atoms): 16 to 126 s each on 16 vCPUs (AMD EPYC).", "r²SCAN+rVV10 single point of a slab in our DFT code, 3 runs (24 to 48 atoms): 14 to 92 s each on 16 vCPUs (AMD EPYC)."]}